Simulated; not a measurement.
{"title": "Diffusion of Ir through ZrB₂, as an interstitial", "series": ["Guests in ZrB₂, between the sites", "Ir in conducting borides, oxides and phosphides, between the sites"], "method": "Plane-wave PAW DFT in our DFT code, in a neutral periodic cell of the ideal crystal, of fixed size, at 0 K, with no zero-point energy or spin–orbit coupling. The learned potentials PET-MAD-S 1.6 and PET-OMat-S 1.0 proposed starting structures, and give none of the values. r²SCAN relaxed them with quicker settings: a 2×2×2 k-mesh, a smearing of 0.2 eV, coarser grids, larger cores for a host's late metals, and plane waves that fade out around 390 eV. r²SCAN's energies are single points at those structures, on a 5×5×5 mesh (interpolated from a coarser one) with that cutoff at 570 eV and a search for lower electronic and magnetic states, and are extrapolated from a smearing of 0.1 eV to none. PBEsol, RPBE and optB86b-vdW gave single points on the coarse mesh, with spin only where r²SCAN has moments and with those structures stretched to each one's own lattice, and take r²SCAN's correction for the mesh.", "search": "As the barrier was high, each potential led a search of its own. In the one that is kept, the potential found 14 forms and tried 121 paths between them. Over both, r²SCAN made 76 relaxations, screened the saddles that could matter by single points, and made 71 climbing-image elastic bands, from bent starts. No saddle's vibrations were calculated. The search lets the guest push out a host atom that stays near, but adds no other defect to the ideal crystal. This is diffusion through the perfect lattice, while in a real film grain boundaries are often much faster.", "definitions": "The migration barrier is the highest saddle of the lowest path found on which the guest can travel without end, over the defect's lowest form. The highest saddle over the guest's own element is the solution energy plus the barrier. The guest comes from face-centred cubic Ir. A relaxation volume is by how much the defect would swell the crystal at a fixed shape (which the bulk modulus also assumes), and directions are on the conventional cell's three axes.", "known_errors": "Interstitials' barriers in compounds haven't been checked against measurements. In tests, a final mesh 1.6 times as dense moved 9 barriers by 0.01 eV on average (0.4% of their size, and 0.03 eV at most), and 21 vacancies' formation energies by 0.03 eV on average (1.4% of their size, and 0.13 eV at most). Cells of twice the size moved 14 barriers by 0.09 eV on average (3.0% of their size, and 0.39 eV at most), and 12 vacancies' formation energies by 0.07 eV on average (2.3% of their size, and 0.29 eV at most). VASP in our DFT code's place moved 7 barriers by 0.01 eV on average (0.3% of their size, and 0.02 eV at most), and 4 vacancies' formation energies by 0.01 eV on average (0.3% of their size, and 0.02 eV at most). The search can miss a lower path or form. Of 53 routes that a test searched again, twice as hard and with other potentials, 4 ended with a saddle or a resting form over 0.1 eV lower, and 2 with one that much higher, by up to 23% of the barrier. ", "host": {"name": "ZrB₂", "structure": "AlB₂ type", "space_group": "P6/mmm (191)", "r²SCAN lattice constants, Å": [3.168, 3.168, 3.551], "r²SCAN bulk modulus, GPa": 243, "supercell": "192 sites, at least 12.67 Å from their images", "formation energy, eV per atom": {"r²SCAN": -1.07, "PBEsol": -1.08, "RPBE": -1.0, "optB86b-vdW": -1.05}, "r²SCAN mean Bader charges, e": {"Zr": 1.65, "B": -0.83}, "r²SCAN chemical potentials, in eV from the pure elements'": {"Zr-rich": {"Zr": 0.0, "B": -1.6}, "B-rich": {"Zr": -3.2, "B": 0.0}}}, "values": {"migration barrier, eV": {"r²SCAN": 3.72, "PBEsol": 3.67, "RPBE": 3.55, "optB86b-vdW": 3.63}, "solution energy, eV": {"r²SCAN": 7.55, "PBEsol": 7.99, "RPBE": 7.45, "optB86b-vdW": 7.72}, "highest saddle over the guest's own element, eV": {"r²SCAN": 11.27, "PBEsol": 11.66, "RPBE": 10.99, "optB86b-vdW": 11.34}, "directions": "That barrier is for travel within the (0 0 1) plane or any equivalent.", "migration barrier in all three dimensions (an upper bound), eV": {"r²SCAN": 4.2, "PBEsol": 4.06, "RPBE": 4.01, "optB86b-vdW": 4.07}, "with the guest never resting on a host atom's site": {"lowest such form over the lowest of all, eV": {"r²SCAN": 3.6, "PBEsol": 3.33, "RPBE": 3.44, "optB86b-vdW": 3.39}, "migration barrier from that form, eV": {"r²SCAN": 0.52, "PBEsol": 0.48, "RPBE": 0.54, "optB86b-vdW": 0.52}}, "agreement": "r²SCAN, PBEsol, RPBE and optB86b-vdW put the migration barrier from 3.55 to 3.72 eV, a spread of 5% of r²SCAN's value."}, "rates": {"about": "Each is log₁₀ of a rate in s⁻¹, as ν exp(−E/kT) with that functional's energy. ν is 8 THz, the frequency in a sine-shaped well of the limiting hop's r²SCAN height, length and mass. That leaves out the entropy and the number of equivalent hops, which can add two or more decades, and an error of 0.1 eV is 0.75 decades at 400 °C.", "one interstitial's passages over the highest saddle": {"100 °C": {"r²SCAN": -37.4, "PBEsol": -36.6, "RPBE": -35.0, "optB86b-vdW": -36.1}, "400 °C": {"r²SCAN": -15.0, "PBEsol": -14.5, "RPBE": -13.7, "optB86b-vdW": -14.2}, "800 °C": {"r²SCAN": -4.6, "PBEsol": -4.3, "RPBE": -3.8, "optB86b-vdW": -4.1}}}, "the lowest form, in r²SCAN": {"form": "The guest is on a site of B, 0.07 Å from its centre. Empty or shared site: B (1.8 Å from the guest). An atom of B (2.0 Å from the guest) lies off the sites, 1.47 Å from an atom of B. An atom of B (2.0 Å from the guest) lies off the sites, 1.47 Å from an atom of B.", "guest's nearest atoms' distances, Å": {"B": [2.05, 2.05, 2.07, 2.07], "Zr": [2.65, 2.65]}, "guest's moment, μB": 0.0, "relaxation volume, Å³": 29.6, "atoms around the guest (x y z from it, Å)": "B 1.29 -1.59 0.00; B 2.02 -0.32 0.00; B -0.03 2.07 0.00; B -1.80 -1.01 0.00; Zr -1.67 0.96 -1.82; Zr -1.67 0.96 1.82; Zr 1.59 1.05 1.89; Zr -0.11 -1.90 -1.89; Zr -0.11 -1.90 1.89; Zr 1.59 1.05 -1.89; B 1.56 2.86 0.00; B -1.70 -2.78 0.00; B -1.63 2.83 0.00; B -3.26 0.00 0.00; B 1.46 -3.10 0.00; B 3.42 0.28 0.00"}, "the highest saddle, in r²SCAN": {"on a hop in which": "an atom of B moves 1.47 Å and the guest moves 1.18 Å", "guest's nearest atoms' distances, Å": {"B": [1.75, 1.98, 1.98]}, "guest's Bader charge, e": -1.88, "guest's Bader volume, Å³": 17.9, "guest's moment, μB": 0.0, "relaxation volume, Å³": 32.3, "atoms around the guest (x y z from it, Å)": "B 0.00 1.74 -0.15; B -1.95 -0.37 0.07; B 1.95 -0.36 0.07; Zr 0.00 -1.27 -2.05; Zr 0.00 -1.25 2.11; B 1.64 -2.08 0.05; B -1.64 -2.08 0.05; Zr -1.59 1.63 1.83; Zr 1.59 1.63 1.83; B 0.00 -2.92 0.04; Zr -1.65 1.61 -1.81; Zr 1.66 1.61 -1.81; B 0.00 3.13 0.22; B -3.25 0.70 0.04; B 3.25 0.70 0.04"}, "path": {"about": "Energies here are r²SCAN's with the quicker settings, over form A, which is the lowest with the final ones. These hops can be repeated without end, and each round advances the guest by 1.58 Å along [1 0 0] on average.", "forms": {"A": {"energy, eV": 0.0, "form": "The guest is on a site of B, 0.07 Å from its centre. Empty or shared site: B (1.8 Å from the guest). An atom of B (2.0 Å from the guest) lies off the sites, 1.47 Å from an atom of B. An atom of B (2.0 Å from the guest) lies off the sites, 1.47 Å from an atom of B."}, "B": {"energy, eV": 3.74, "form": "The guest lies off the sites, 1.11 Å from the nearest. Empty or shared site: B (1.1 Å from the guest). An atom of B (1.8 Å from the guest) lies off the sites, 1.49 Å from an atom of B."}, "C": {"energy, eV": 0.84, "form": "The guest is on a site of B, 0.2 Å from its centre. An atom of B (2.2 Å from the guest) lies off the sites, 1.53 Å from an atom of B."}}, "hops": [{"from": "A", "to": "B", "in which": "an atom of B moves 1.47 Å and the guest moves 1.18 Å", "top, eV": 3.8}, {"from": "B", "to": "B", "in which": "the guest moves 0.73 Å", "top, eV": 3.79}, {"from": "B", "to": "A", "in which": "an atom of B moves 1.47 Å and the guest moves 1.18 Å", "top, eV": 3.8}, {"from": "A", "to": "C", "in which": "an atom of B moves 0.84 Å, an atom of B moves 0.77 Å and an atom of B moves 0.71 Å", "top, eV": 1.09}, {"from": "C", "to": "C", "in which": "an atom of B moves 1.68 Å", "top, eV": 1.0}, {"from": "C", "to": "A", "in which": "an atom of B moves 0.84 Å, an atom of B moves 0.77 Å and an atom of B moves 0.71 Å", "top, eV": 1.09}]}, "run_times": ["r²SCAN relaxation of the perfect supercell, in our DFT code (192 atoms): 78 s on 16 vCPUs (AMD EPYC).", "r²SCAN single points at the full cutoff, on the fine mesh with a search for lower electronic states, and on the coarse mesh, in our DFT code, 7 runs (192 to 193 atoms): 39 to 44 s each on one H100.", "single points in PBEsol, RPBE, optB86b-vdW, in our DFT code, 2 runs (192 to 193 atoms): 13 to 55 s each on one H100.", "relaxations of a reference crystal or molecule in each functional, in our DFT code, 8 runs (1 to 36 atoms): 8 to 83 s each on 8 vCPUs (AMD EPYC, Intel Xeon).", "a search for forms and paths with the learned potential PET-OMat-S 1.0, which only proposes structures (193 atoms): 5,058 s on 8 vCPUs (AMD EPYC).", "a stretch of the search for the lowest path, which is many r²SCAN relaxations and elastic bands, in our DFT code, 2 runs (193 atoms): 1,264 to 1,366 s each on one H100.", "a search for forms and paths with the learned potential PET-MAD-S 1.6, which only proposes structures (193 atoms): 6,939 s on 8 vCPUs (AMD EPYC)."]}